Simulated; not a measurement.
{"series": "Pairs of F on a site of O with a defect on a site of Ti in anatase TiO2, at the charge 0", "what_changes": "the partner", "about": "These values are gathered from the members' own records, and the series may have further members that aren't given here. A pair of members is compared in the methods that have both. The methods disagree on it if two put it in opposite orders, each by more than any stated margin, and it's otherwise too close to tell if one is within that margin. Signs are counted likewise. A percentage is null where the mean size is within the margin. Agreement between methods doesn't show that they're right.", "quantities": [{"quantity": "the relaxation volume, in Å³", "methods_and_checks": ["Plane-wave PAW DFT, from supercells' stresses, with each method on its own lattice. Against measurements, and as a share of their mean size, HSE06 missed the volumes of 12 dopants in Si, Ge, GaAs and diamond by 20% on average, the pressure shifts of 16 levels in Si, Ge, GaAs and InP by 19%, and the traceless dipoles of 6 defects in Si and diamond by 26%, with every clear sign right. Most of those levels' shifts are largely the band's own. No other host was checked, and so no oxide or nitride."], "members": [{"member": "Al on a site of Ti", "HSE06": -2.3, "DD-r²SCAN": -2.7, "r²SCAN": -2.8}, {"member": "Y on a site of Ti", "HSE06": 16.0, "DD-r²SCAN": 15.8, "r²SCAN": 15.8}], "agreement": {"margin": 0.7, "all methods": {"on_each_member's_sign": {"agree": 2, "disagree": 0}, "on_each_pair's_order": {"agree": 1, "disagree": 0}}, "DD-r²SCAN against HSE06": {"on_each_member's_sign": {"agree": 2, "disagree": 0}, "on_each_pair's_order": {"agree": 1, "disagree": 0}, "mean_difference": -0.3, "mean_absolute_difference_as_percent_of_the_mean_size": 3.3, "mean_absolute_difference_in_changes_between_members_as_percent_of_their_mean_size": 1.1}, "r²SCAN against HSE06": {"on_each_member's_sign": {"agree": 2, "disagree": 0}, "on_each_pair's_order": {"agree": 1, "disagree": 0}, "mean_difference": -0.35, "mean_absolute_difference_as_percent_of_the_mean_size": 3.8, "mean_absolute_difference_in_changes_between_members_as_percent_of_their_mean_size": 1.6}}}]}